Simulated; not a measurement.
{"material": "Fm-3m Ir(100) on C2/m Ga₂O₃(100)", "family": "metals on semiconductors and insulators", "design": {"substrate": "Ga2O3", "film": "Ir", "fit": 1}, "method": "One abrupt interface between two stoichiometric slabs in vacuum, at 0 K, with the film strained to the substrate. Indices are on the axes of each space group's standard setting. Each crystal was relaxed beforehand in r²SCAN+rVV10 in VASP. The learned potential PET-MAD ranked its faces and endings, and with D3 chose the arrangement, and but for magnetic metals and some other magnets set the film's thinning and inner displacements and each slab's far face, which DFT holds as they are. r²SCAN+rVV10 in our DFT code (PAW, 480 eV, dipole correction) relaxed up to 6 Å on each side of the interface, and the same atoms of each slab alone, for up to three pairs of endings. The values are those of the pair with the highest work of separation less the cost of its two cuts, which is the potential's less what the bare slabs gain in DFT. Band edges are those of the unstrained bulk crystals in HSE06, plus any spin–orbit shift from r²SCAN in VASP, lined up by the atoms' potentials in each slab's middle, and followed to the interface along any field there.", "check_against_measurements": {"summary": "The barriers were compared with published measurements on 249 pairs, whatever face was measured and with a pair's two barriers related by its measured gap, and were 0.45 eV off for electrons and 0.53 for holes (root mean square), with the largest misses on wide gaps. Their differences between two substrates under one metal beat predicting none, though for electrons only narrowly without the gaps of over 5 eV, but those between two metals on one substrate didn't: they were 0.44 eV off against 0.38, though 70% of those measured at 0.2 eV or more had the right sign. The works were compared with those of 62 pairs, mostly from liquid drops on ceramics or glass and then raised by 28% (the median by which the solid metals' calculated surface energies exceed their liquids' measured surface tensions), and were 0.76 J/m² too high on average, most of all on nitrides, SiC and diamond, and their differences were worse than predicting none (1.04 against 0.54 J/m²). The dipole is unchecked. Where two metals' barriers were calculated to differ by 0.65 eV or more, the measured difference was typically a third of that, so a ranking of metals is the calculation's, and may not hold in real contacts. The 25 electron barriers that were calculated at 0.6 eV or less, with 1.5 eV or more for holes, were 0.5 eV too low on average. About a fifth of the library was added after this comparison: most of its magnets, ordered alloys and semimetals, every crystal of over 24 atoms, and those with Pr, Nd or a noble gas. Eleven electron barriers with those metals, seven of them Cr's, were then 0.77 eV off, or 0.43 without Cr on BN, which was 2.2 eV too low. Three more were stopped unfinished.", "properties": {"electron barrier": {"bar": "missed, with an error in a change of substrate of 0.63 eV, against a bar of 0.40 and 1.31 for predicting no change", "least_change_taken_as_resolved": "0.65 eV"}, "hole barrier": {"bar": "missed, with an error in a change of substrate of 0.80 eV, against a bar of 0.40 and 1.71 for predicting no change", "least_change_taken_as_resolved": "0.8 eV"}}, "failed": {"a barrier's change between two metals on one substrate": "an error of 0.44 eV, against a bar of 0.40 and 0.38 for predicting no change", "work of separation": "an error in a change of 1.04 J/m², against a bar of 0.45 and 0.54 for predicting no change"}}, "known_limit": "Against measurements of liquid metals on crystals with a gap, this method's works of separation did worse than predicting no change. They are those of ideal, clean faces, and can be many times the measured ones, above all on diamond, SiC and nitrides. Our DFT code often warns that a k-mesh, which is shifted off Γ, lacks the crystal's symmetry. For 107 bulk crystals with that warning, the HSE06 gaps were within 0.1 eV of VASP's. Its effect on the slabs is untested.", "warnings": ["Nothing tests how far the two crystals would react in time, or whether this interface could be grown. Other faces, endings or oxygen contents can give very different values."], "substrate": {"formula": "Ga2O3", "space_group": "C2/m", "lattice_lengths_A": [12.235, 3.04, 5.807], "face": "(100)", "cells_in_the_ending": 1, "outer_planes_before_relaxing": "GaO₂, Ga at 1.0 Å, O₂ at 2.1 Å", "on_the_relaxed_bare_face": "each element's outermost atom lies at a depth of 0.0 Å for O and 0.3 Å for Ga", "hse06_gap_eV": 4.17, "r2scan_rvv10_gap_without_spin_orbit_coupling_eV": 2.97, "spin_orbit_coupling_included": true, "bare_ionisation_energy_eV": 8.14, "bare_electron_affinity_eV": 3.97}, "film": {"formula": "Ir", "space_group": "Fm-3m", "lattice_lengths_A": [3.833, 3.833, 3.833], "face": "(100)", "cells_in_the_ending": 1, "outer_planes_before_relaxing": "Ir, Ir at 1.9 Å", "note": "The lattice lengths are the unstrained crystal's, and the bare levels the strained film's.", "bare_work_function_eV": 5.75}, "fit": "5 cells of Ir(100) on 2 of Ga₂O₃(100), with [031] along [001], in 35.3 Å² and 115 atoms; the film is strained by +0.3% and −4.2% in the plane and +1.5% along its normal", "values": {"electron_barrier_eV": 0.78, "hole_barrier_eV": 3.39, "work_of_separation_J_per_m2": 1.12, "shortest_distance_across_A": 2.29, "interface_dipole_eV": 1.0}, "standard_errors": {}, "definitions": {"electron_barrier_eV": "The substrate's conduction edge less the Fermi level.", "hole_barrier_eV": "The Fermi level less the substrate's valence edge.", "work_of_separation_J_per_m2": "The energy to part the interface into two relaxed slabs, with the film still strained.", "shortest_distance_across_A": "The shortest distance between an atom of the substrate and one of the film.", "interface_dipole_eV": "How far joining raises the film's levels against the substrate's, from where a common vacuum level puts them."}, "search": ["the learned potential PET-MAD, with D3's dispersion, relaxed 32 placings, and has a work of separation of 0.99 J/m² for this one", "Ga₂O₃ ends, before relaxing and in one cell of its face, in GaO₂, Ga at 1.0 Å, O₂ at 2.1 Å"], "other_endings": [], "bonding": "shortest distance across 2.29 Å (Ir–O, the film's atom first); contacts within 1.17 times their covalent radii and 0.7 Å of both atoms' shortest: Ir–O 5.7 per nm² at 2.29–2.31 Å, Ir–Ga 8.5 per nm² at 2.52–2.83 Å", "structure": {"cell_A": [[0.0, 5.807, 0.0], [-6.079, 0.0, 0.0], [0.0, 0.0, 50.4]], "symbols": "O O Ga Ga O O Ga Ga O O O O Ga Ga O O Ga Ga O O O O Ga Ga O O Ga Ga O O O O Ga Ga O O Ga Ga O O O O Ga Ga O O Ga Ga O O O O Ga Ga O O Ga Ga O O O O Ga Ga O O Ga Ga O O O O Ga Ga O O Ga Ga O O Ir Ir Ir Ir Ir Ir Ir Ir Ir Ir Ir Ir Ir Ir Ir Ir Ir Ir Ir Ir Ir Ir Ir Ir Ir Ir Ir Ir Ir Ir Ir Ir Ir Ir Ir", "substrate_atoms": 80, "positions_from_the_learned_potential_A": [[-1.52, 1.22, 7.34], [-1.52, 4.52, 7.36], [-3.04, 5.78, 7.62], [-1.52, 2.87, 8.22], [-3.04, 2.85, 9.28], [-3.04, 5.8, 9.51], [-1.52, 5.77, 10.53], [-0.0, 2.96, 11.23], [-1.52, 4.15, 11.37], [-1.52, 1.57, 11.44], [-3.04, 2.75, 13.26], [-0.0, 0.14, 13.34], [-1.52, 1.35, 13.42], [-3.04, 4.34, 14.23], [-1.52, 4.3, 15.27], [-1.52, 1.48, 15.35], [-3.04, 1.44, 16.39], [-1.52, 4.43, 17.2], [-3.04, 5.64, 17.28], [-3.04, 3.03, 17.37], [-1.52, 4.21, 19.2], [-1.52, 1.6, 19.29], [-3.04, 2.81, 19.37], [-1.52, 5.8, 20.17], [-3.04, 5.76, 21.21], [-3.04, 2.94, 21.3], [-1.52, 2.9, 22.33], [-0.0, 0.08, 23.14], [-1.52, 1.29, 23.22], [-1.52, 4.49, 23.31], [-3.04, 5.67, 25.16], [-6.08, 3.04, 25.23], [-1.52, 4.26, 25.27], [-3.04, 1.44, 26.15], [-1.5, 1.4, 27.19], [-1.49, 4.39, 27.21], [-3.04, 4.32, 28.17], [-1.57, 1.47, 29.12], [-3.03, 2.68, 28.97], [-3.02, 5.78, 29.31], [-4.56, 1.22, 7.34], [-4.56, 4.52, 7.36], [-0.0, 5.78, 7.62], [-4.56, 2.87, 8.22], [-0.0, 2.85, 9.28], [-0.0, 5.8, 9.51], [-4.56, 5.77, 10.53], [-3.04, 2.96, 11.23], [-4.56, 4.15, 11.37], [-4.56, 1.57, 11.44], [-6.08, 2.75, 13.26], [-3.04, 0.14, 13.34], [-4.56, 1.35, 13.42], [-6.08, 4.34, 14.23], [-4.56, 4.3, 15.27], [-4.56, 1.48, 15.35], [-6.08, 1.44, 16.39], [-4.56, 4.43, 17.2], [-6.08, 5.64, 17.28], [-6.08, 3.03, 17.37], [-4.56, 4.21, 19.2], [-4.56, 1.6, 19.29], [-6.08, 2.81, 19.37], [-4.56, 5.8, 20.17], [-6.08, 5.76, 21.21], [-6.08, 2.94, 21.3], [-4.56, 2.9, 22.33], [-3.04, 0.08, 23.14], [-4.56, 1.29, 23.22], [-4.56, 4.49, 23.31], [-0.0, 5.66, 25.14], [-3.04, 3.05, 25.29], [-4.57, 4.26, 25.27], [-0.0, 1.44, 26.1], [-4.59, 1.39, 27.2], [-4.58, 4.42, 27.21], [-6.08, 4.42, 28.25], [-4.55, 1.48, 29.13], [-5.99, 2.91, 29.31], [-0.07, 0.2, 29.26], [-5.51, 3.66, 43.06], [-3.69, 3.08, 41.19], [-5.51, 3.66, 39.24], [-3.69, 3.08, 37.28], [-5.52, 3.65, 35.33], [-3.68, 3.13, 33.36], [-5.51, 3.61, 31.43], [-3.08, 4.82, 43.06], [-1.26, 4.24, 41.19], [-3.08, 4.82, 39.24], [-1.26, 4.24, 37.28], [-3.08, 4.83, 35.33], [-1.26, 4.26, 33.37], [-3.07, 4.86, 31.41], [-4.29, 1.33, 43.06], [-2.47, 0.75, 41.19], [-4.3, 1.34, 39.24], [-2.48, 0.76, 37.28], [-4.3, 1.34, 35.32], [-2.45, 0.75, 33.4], [-4.3, 1.34, 31.63], [-1.86, 2.49, 43.06], [-0.04, 1.92, 41.19], [-1.87, 2.5, 39.24], [-0.04, 1.92, 37.28], [-1.88, 2.5, 35.32], [-0.06, 1.91, 33.4], [-1.88, 2.47, 31.54], [-0.64, 0.17, 43.06], [-4.9, 5.4, 41.19], [-0.65, 0.17, 39.24], [-4.91, 5.4, 37.28], [-0.64, 0.18, 35.34], [-4.92, 5.36, 33.37], [-0.61, 0.16, 31.44]], "relaxed_positions_A": [[-1.52, 1.22, 7.34], [-1.52, 4.52, 7.36], [-3.04, 5.78, 7.62], [-1.52, 2.87, 8.22], [-3.04, 2.85, 9.28], [-3.04, 5.8, 9.51], [-1.52, 5.77, 10.53], [-0.0, 2.96, 11.23], [-1.52, 4.15, 11.37], [-1.52, 1.57, 11.44], [-3.04, 2.75, 13.26], [0.0, 0.14, 13.34], [-1.52, 1.35, 13.42], [-3.04, 4.34, 14.23], [-1.52, 4.3, 15.27], [-1.52, 1.48, 15.35], [-3.04, 1.44, 16.39], [-1.52, 4.43, 17.2], [-3.04, 5.64, 17.28], [-3.04, 3.03, 17.37], [-1.52, 4.21, 19.2], [-1.52, 1.6, 19.29], [-3.04, 2.81, 19.37], [-1.52, 5.8, 20.17], [-3.04, 5.76, 21.21], [-3.04, 2.94, 21.3], [-1.52, 2.9, 22.33], [0.0, 0.08, 23.14], [-1.52, 1.29, 23.22], [-1.52, 4.49, 23.31], [-3.04, 5.67, 25.14], [-6.08, 3.04, 25.22], [-1.52, 4.25, 25.28], [-3.04, 1.44, 26.16], [-1.5, 1.39, 27.17], [-1.5, 4.39, 27.2], [-3.04, 4.32, 28.19], [-1.54, 1.48, 29.11], [-3.03, 2.67, 28.96], [-3.02, 5.79, 29.31], [-4.56, 1.22, 7.34], [-4.56, 4.52, 7.36], [-0.0, 5.78, 7.62], [-4.56, 2.87, 8.22], [-0.0, 2.85, 9.28], [-0.0, 5.8, 9.51], [-4.56, 5.77, 10.53], [-3.04, 2.96, 11.23], [-4.56, 4.15, 11.37], [-4.56, 1.57, 11.44], [-6.08, 2.75, 13.26], [-3.04, 0.14, 13.34], [-4.56, 1.35, 13.42], [-6.08, 4.34, 14.23], [-4.56, 4.3, 15.27], [-4.56, 1.48, 15.35], [-6.08, 1.44, 16.39], [-4.56, 4.43, 17.2], [-6.08, 5.64, 17.28], [-6.08, 3.03, 17.37], [-4.56, 4.21, 19.2], [-4.56, 1.6, 19.29], [-6.08, 2.81, 19.37], [-4.56, 5.8, 20.17], [-6.08, 5.76, 21.21], [-6.08, 2.94, 21.3], [-4.56, 2.9, 22.33], [-3.04, 0.08, 23.14], [-4.56, 1.29, 23.22], [-4.56, 4.49, 23.31], [0.0, 5.66, 25.13], [-3.04, 3.04, 25.26], [-4.56, 4.26, 25.29], [0.0, 1.44, 26.11], [-4.58, 1.38, 27.19], [-4.58, 4.41, 27.2], [-6.08, 4.41, 28.24], [-4.55, 1.48, 29.14], [-6.03, 2.86, 29.24], [-0.06, 0.18, 29.25], [-5.51, 3.69, 43.08], [-3.69, 3.11, 41.22], [-5.51, 3.69, 39.27], [-3.69, 3.11, 37.31], [-5.52, 3.68, 35.36], [-3.68, 3.15, 33.39], [-5.5, 3.65, 31.48], [-3.08, 4.85, 43.08], [-1.26, 4.27, 41.22], [-3.08, 4.85, 39.27], [-1.26, 4.27, 37.31], [-3.08, 4.85, 35.35], [-1.26, 4.28, 33.4], [-3.09, 4.88, 31.44], [-4.29, 1.36, 43.08], [-2.47, 0.78, 41.22], [-4.3, 1.37, 39.27], [-2.48, 0.79, 37.31], [-4.3, 1.37, 35.35], [-2.44, 0.78, 33.41], [-4.3, 1.37, 31.65], [-1.86, 2.52, 43.08], [-0.04, 1.95, 41.22], [-1.87, 2.53, 39.27], [-0.04, 1.95, 37.31], [-1.87, 2.53, 35.35], [-0.06, 1.94, 33.42], [-1.88, 2.51, 31.56], [-0.64, 0.2, 43.08], [-4.9, 5.43, 41.22], [-0.65, 0.2, 39.27], [-4.91, 5.43, 37.31], [-0.64, 0.21, 35.37], [-4.92, 5.4, 33.4], [-0.62, 0.21, 31.47]], "largest_force_eV_per_A": 0.059}, "run_times": ["structure search with the learned potential PET-MAD and D3 (115 atoms): 188 s on 16 vCPUs (Intel Xeon).", "r²SCAN+rVV10 potentials and edges of a bulk crystal in our DFT code (10 atoms): 6 s on 16 vCPUs (AMD EPYC).", "HSE06 band edges of a bulk crystal in our DFT code (10 atoms): 10 s on 16 vCPUs (AMD EPYC).", "r²SCAN+rVV10 relaxation of a slab in our DFT code, 3 runs (35 to 115 atoms): 65 to 844 s each on 16 vCPUs (AMD EPYC).", "r²SCAN+rVV10 single point of a slab in our DFT code, 3 runs (35 to 115 atoms): 43 to 360 s each on 16 vCPUs (AMD EPYC)."]}